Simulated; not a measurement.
{"formula": "TaNb12Rh3", "space_group": "Pmmm", "property": "orbital make-up of the electronic states", "method": {"name": "r²SCAN, with Löwdin's projections of the states", "program": "our DFT code", "known_error": "In our tests on 61 crystals, our DFT code and VASP agreed within 0.05 eV on a centre and 1 point on a share nine times in ten, but another choice of orbitals often changes a share by 10 to 60% of itself, and typically moves a centre by 0.1 eV, or by 0.3 for an early metal's d and 0.7 for a metal's p."}, "notes": ["Our DFT code projects the states on free atoms' orbitals, made orthogonal by Löwdin's method, and our own script averages over energy, so counts and shares are approximate.", "A shell's centre is the mean energy of the middle 80% of its filled states, over all its element's atoms, and its marks are the means around their 10% and 90% points. Its count includes its share of the bonds, so a formally empty shell has one too.", "Energies are from the Fermi level, and states are counted down to −12 eV, or −17 for Ta 5d and Nb 4d. A shell may have gaps between its marks, so its centre is a mean and needn't be a level. Weight in a distant band can pull a mark far out, and the centre too.", "Densities of states are of both spins, and are converged to about 5%, except beside narrow peaks and in dips. Those at the Fermi level are averaged over about 0.1 eV, so beside a steep edge they take in its tail.", "The rest of the states lies in shells that aren't named, such as most elements' outer s, or in no orbital, as between the atoms. Most metals' empty p shells aren't projected on, so their neighbours' counts and shares take in part of that weight.", "These states are calculated without spin–orbit coupling, which would split Ta 5d."], "structure": {"cell": {"a": 5.179, "b": 5.169, "c": 10.388}, "sites": [["Ta", "1a", 0, 0, 0], ["Nb", "2o", 0.5, 0.2531, 0], ["Nb", "2p", 0.5, 0.2502, 0.5], ["Nb", "2r", 0, 0.5, 0.1312], ["Nb", "2r", 0, 0.5, 0.3795], ["Nb", "4w", 0.2507, 0, 0.2517], ["Rh", "1c", 0, 0, 0.5], ["Rh", "2t", 0.5, 0.5, 0.2527]], "relaxed_in": "r²SCAN", "starting_structure": "a guess, made by putting other elements into another crystal's structure, and relaxing or resizing it with learned potentials"}, "values": {"filled_shells": {"Ta 5d": {"electrons_per_atom": 3.9, "centre_eV": -1.91, "lower_mark_eV": -3.6, "upper_mark_eV": -0.4}, "Nb 4d": {"electrons_per_atom": 4.2, "centre_eV": -2.12, "lower_mark_eV": -4.1, "upper_mark_eV": -0.5}, "Rh 4d": {"electrons_per_atom": 8.1, "centre_eV": -3.14, "lower_mark_eV": -4.2, "upper_mark_eV": -1.4}}, "states_at_the_fermi_level_per_eV_per_atom": 0.86, "mean_states_per_eV_per_atom_in_ranges_from_the_fermi_level": {"−1.5 to 0 eV": 1.06, "−0.3 to 0 eV": 0.78, "0 to 0.3 eV": 0.91, "0 to 1.5 eV": 0.87}, "shares_at_the_fermi_level_percent": {"Nb 4d": 70, "Rh 4d": 10, "Ta 5d": 8, "the rest": 12}, "states_at_the_fermi_level_per_eV_per_atom_of_its_element": {"Ta 5d": 1.08, "Nb 4d": 0.81, "Rh 4d": 0.46}}, "ground_state": {"method": "r²SCAN", "program": "our DFT code", "energy_above_hull_meV_per_atom": 16, "magnetic_order": "none"}, "notes_on_the_results": {"notes": ["Within 1.5 eV of the Fermi level the density of states, per eV and atom and averaged over about 0.1 eV, is highest (1.35) at −1.40 eV. Within 1.5 eV of the Fermi level it is lowest (0.63) at the upper end of that range."]}, "run_times": {"this_property": ["Our DFT code, r²SCAN single point with density of states (16 atoms, 196 k-points, 1,183-point k-mesh for the density of states): 38 s on 16 vCPUs (AMD EPYC)."]}}